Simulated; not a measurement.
{"formula": "Ti5Mn24", "space_group": "I-43m", "property": "magnetic ground state among collinear orders", "method": {"name": "r²SCAN", "program": "dft", "known_error": "On metals of V to Ni other than oxides and halides in our tests, it told rightly whether a magnet has a net moment or is an antiferromagnet in 82 of 96, made strong magnets' net moments 14% too large on average, and gave moments to 13 of 22 that have no magnetic order. Its competing phases and elements may have used any of our builds. Put on one zero, their energies agreed within 0.13 meV per atom in nine of ten, but about one magnetic run in fifty ended in another state."}, "notes": ["The moments are spins alone, and a site's is that within a sphere whose radius is about 0.4 of its atom's shortest bond.", "A label such as Ti2 counts that element's sites, in the structure's order.", "Plain r²SCAN's moments in the antiferromagnetic metals that we tested were about right where the measured ones are large, but 1 to 2 μB too high where those are about 2 μB or less. Plain r²SCAN also gives moments, small or large, to many metals that have no magnetic order.", "r²SCAN's large moments on Mn made several metals' volumes over 5% too large in our tests."], "caution": "Some of these results are doubtful; see the notes after them.", "values": {"magnetic_order": "antiferromagnetic", "kind_of_order_is_decided_in_this_method": true, "net_moment_μB_per_formula_unit": 0.0, "site_moments_μB": {"Ti2": [0.92, -0.92], "Mn1": [3.07, -3.07, 3.03, -3.03], "Mn2": [3.41, -3.41]}, "list_of_orders": [{"order": "the ground state's order (spins opposed in 2/3 of the Mn1–Mn1 pairs at 2.38 Å, all of the Mn1–Mn2 pairs at 2.47 Å, 1/3 at 2.69 Å and all of the Mn2–Ti2 pairs at 2.72 Å)", "energy_meV_per_magnetic_atom": -297}, {"order": "spins opposed in all of the Mn1–Mn1 pairs at 2.38 Å, all of the Mn1–Mn2 pairs at 2.47 Å, half at 2.69 Å and 2/3 of the Mn2–Ti2 pairs at 2.72 Å (0.4 to 0.7 μB on only 4/5 of the Ti)", "energy_meV_per_magnetic_atom": -285}, {"order": "spins opposed in all of the Mn1–Mn1 pairs at 2.38 Å, all of the Mn1–Mn2 pairs at 2.47 Å, 2/3 at 2.69 Å and 2/3 of the Mn2–Ti2 pairs at 2.72 Å (0.6 μB on only 4/5 of the Ti)", "energy_meV_per_magnetic_atom": -282}, {"order": "Mn opposed to Ti (spins opposed in none of the Mn1–Mn1 pairs at 2.38 Å, none of the Mn1–Mn2 pairs at 2.47 Å, none at 2.69 Å and all of the Mn2–Ti2 pairs at 2.72 Å) (1.3 μB on Ti)", "energy_meV_per_magnetic_atom": 0}]}, "structure": {"cell": {"a": 9.38}, "sites": [["Ti", "2a", 0, 0, 0], ["Ti", "8c", 0.1833, 0.1833, 0.1833], ["Mn", "24g", 0.0899, 0.0899, 0.7208], ["Mn", "24g", 0.1405, 0.1405, 0.4672]], "relaxed_in": "r²SCAN", "starting_structure": "a guess, made by putting other elements into another crystal's structure, and relaxing or resizing it with learned potentials"}, "ground_state": {"method": "r²SCAN", "program": "dft", "energy_above_hull_meV_per_atom": 32}, "notes_on_the_results": {"notes": ["By their coarse meshes of k-points, the list's energies can be several meV off.", "The crystal lies 32 meV per atom above another structure of this formula, one built by analogy with a form of Ti₅Re₂₄, in space group I-42m.", "Spins are opposed in 2/3 of the Mn1–Mn1 pairs at 2.38 Å and in all of the Mn1–Mn2 pairs at 2.47 Å.", "This is the lowest state found from 94 collinear starts. The list's distances and energies, per Mn, are from rougher runs with fewer k-points, on one structure close to the final one. With the two compared states relaxed and with the full k-points, this state lies 72 meV per Mn below the state that parallel spins led to. Some spins of a parallel start turned over by themselves, so there is no relaxed parallel state to compare with. The list leaves out further states, from −269 up.", "By our own fit to the orders' energies, the couplings compete. So a non-collinear order, which this search leaves out, is likely to be lower.", "In its magnetic order, a distortion strains the crystal by up to 0.9% and shifts atoms by up to 0.07 Å, which is averaged out in the structure that is given."]}}